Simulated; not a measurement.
{"material": "I-42m Cu₂CdSnS₄(001) on Pnma BaI₂(100)", "family": "junctions of semiconductors and insulators", "design": {"substrate": "BaI2", "film": "Cu2CdSnS4", "fit": 1}, "method": "One abrupt interface between two stoichiometric slabs in vacuum, at 0 K, with the film strained to the substrate. Indices are on the axes of each space group's standard setting. Each crystal was relaxed beforehand in r²SCAN+rVV10 in VASP. The learned potential PET-MAD ranked its faces and endings, and with D3 chose the arrangement, and but for magnetic metals and some other magnets set the film's thinning and inner displacements and each slab's far face, which DFT holds as they are. r²SCAN+rVV10 in our DFT code (PAW, 480 eV, dipole correction) relaxed up to 6 Å on each side of the interface, and the same atoms of each slab alone, for up to three pairs of endings. The values are those of the pair with the highest work of separation less the cost of its two cuts, which is the potential's less what the bare slabs gain in DFT. Band edges are those of the unstrained bulk crystals in HSE06, plus any spin–orbit shift from r²SCAN in VASP, lined up by the atoms' potentials in each slab's middle, and followed to the interface along any field there.", "check_against_measurements": {"summary": "The valence offsets were compared with published measurements on 103 pairs, whatever face was measured, and the conduction offsets on 40, many of them derived from measured gaps. They were 0.91 and 0.93 eV off (root mean square). Half of the valence offsets were within 0.38 eV, but 19 missed by over 1 eV, and the worst by 3.9 eV. Sorted afterwards, those with a face that is said to be made neutral by a partly filled plane, or with a warning of a field, did no better than predicting no change, and those with a gap of over 6 eV were about 1.2 eV off. The work and the dipole are unchecked. About a fifth of the library was added after this comparison: most of its magnets, ordered alloys and semimetals, every crystal of over 24 atoms, and those with Pr, Nd or a noble gas.", "properties": {"valence offset": {"bar": "missed, with a mean error in a change of 0.92 eV, against a bar of 0.35 and 1.76 for predicting no change", "least_change_taken_as_resolved": "0.95 eV"}, "conduction offset": {"bar": "missed, with a mean error in a change of 0.70 eV, against a bar of 0.35 and 1.42 for predicting no change", "least_change_taken_as_resolved": "0.95 eV"}}}, "warnings": ["Nothing tests how far the two crystals would react in time, or whether this interface could be grown. Other faces, endings or oxygen contents can give very different values."], "caution": "Some of these results are doubtful; see the notes after them.", "substrate": {"formula": "BaI2", "space_group": "Pnma", "lattice_lengths_A": [8.895, 5.285, 10.696], "face": "(100)", "cells_in_the_ending": 1, "outer_planes_before_relaxing": "I, I at 1.0 Å, Ba₂ at 2.0 Å, I at 2.9 Å", "on_the_relaxed_bare_face": "each element's outermost atom lies at a depth of 0.0 Å for I and 1.5 Å for Ba", "hse06_gap_eV": 3.9, "r2scan_rvv10_gap_without_spin_orbit_coupling_eV": 3.68, "spin_orbit_coupling_included": true, "bare_ionisation_energy_eV": 6.85, "bare_electron_affinity_eV": 2.95}, "film": {"formula": "Cu2CdSnS4", "space_group": "I-42m", "lattice_lengths_A": [5.559, 5.559, 10.857], "face": "(001)", "cells_in_the_ending": 1, "outer_planes_before_relaxing": "Cu, S₂ at 1.2 Å, CdSn at 2.7 Å (the cut goes through a plane of Cu₂, and leaves it partly filled, with Cu)", "on_the_relaxed_bare_face": "each element's outermost atom lies at a depth of 0.0 Å for Cu, 0.1 Å for S, 1.7 Å for Cd and 1.7 Å for Sn", "note": "The lattice lengths are the unstrained crystal's, and the bare levels the strained film's.", "hse06_gap_eV": 1.07, "r2scan_rvv10_gap_without_spin_orbit_coupling_eV": 0.29, "spin_orbit_coupling_included": true, "bare_ionisation_energy_eV": 5.53, "bare_electron_affinity_eV": 4.46}, "fit": "2 cells of Cu₂CdSnS₄(001) on 1 of BaI₂(100), with [010] along [010], in 56.5 Å² and 110 atoms; the film is strained by −3.8% and −4.9% in the plane and +6.0% along its normal", "values": {"valence_offset_eV": 1.65, "conduction_offset_eV": -1.17, "work_of_separation_J_per_m2": 0.28, "shortest_distance_across_A": 2.87, "interface_dipole_eV": 0.33, "alignment": "straddling (type I), with the lower conduction edge in Cu₂CdSnS₄ and the higher valence edge in Cu₂CdSnS₄"}, "standard_errors": {}, "definitions": {"valence_offset_eV": "The film's valence edge less the substrate's.", "conduction_offset_eV": "The film's conduction edge less the substrate's.", "work_of_separation_J_per_m2": "The energy to part the interface into two relaxed slabs, with the film still strained.", "shortest_distance_across_A": "The shortest distance between an atom of the substrate and one of the film.", "interface_dipole_eV": "How far joining raises the film's levels against the substrate's, from where a common vacuum level puts them."}, "search": ["the learned potential PET-MAD, with D3's dispersion, relaxed 32 placings of 2 pairs of endings, and has a work of separation of 0.31 J/m² for this one", "BaI₂ ends, before relaxing and in one cell of its face, in I, I at 1.0 Å, Ba₂ at 2.0 Å, I at 2.9 Å", "Cu₂CdSnS₄ ends, before relaxing and in one cell of its face, in Cu, S₂ at 1.2 Å, CdSn at 2.7 Å (the cut goes through a plane of Cu₂, and leaves it partly filled, with Cu)"], "other_endings": ["in the same DFT with BaI₂ ending in I, I at 1.5 Å, Ba₂ at 2.5 Å, which ranks 0.05 J/m² behind: valence offset +2.13 eV, conduction offset −0.70 eV, dipole +0.37 eV and work of separation 0.22 J/m², with a bare ionisation energy of 7.28 eV for BaI₂ and Cu–I nearest across (its joined cell's furthest atom, of Cu, moved 1.14 Å)"], "bonding": "shortest distance across 2.87 Å (Cu–I, the film's atom first); contacts within 1.17 times their covalent radii and 0.7 Å of both atoms' shortest: Cu–I 3.5 per nm² at 2.87–2.88 Å", "structure": {"cell_A": [[5.285, 0.0, 0.0], [0.0, 10.696, 0.0], [0.0, 0.0, 64.0]], "symbols": "I I Ba Ba I I I I Ba Ba I I I I Ba Ba I I I I Ba Ba I I I I Ba Ba I I Cu S S Cd Sn S S Cu Cu S S Cd Sn S S Cu Cu S S Cd Sn S S Cu Cu S S Cd Sn S S Cu Cu S S Cd Sn S S Cu Cu S S Cd Sn S S Cu Cu S S Cd Sn S S Cu Cu S S Cd Sn S S Cu Cu S S Cd Sn S S Cu Cu S S Cd Sn S S Cu", "substrate_atoms": 30, "positions_from_the_learned_potential_A": [[1.31, 3.27, 6.96], [1.32, 9.8, 7.25], [1.32, 6.67, 8.79], [3.96, 1.34, 8.44], [3.97, 4.68, 9.61], [3.97, 8.88, 10.49], [1.32, 1.71, 11.06], [1.32, 6.1, 12.16], [1.32, 9.42, 13.1], [3.96, 4.07, 13.13], [3.96, 0.75, 14.06], [3.96, 7.14, 15.1], [1.32, 3.55, 15.57], [1.32, 9.95, 16.61], [1.32, 6.63, 17.54], [3.96, 1.28, 17.57], [3.96, 4.6, 18.51], [3.96, 8.9, 19.54], [1.32, 1.8, 20.02], [1.32, 6.1, 21.06], [1.32, 9.42, 21.99], [3.96, 4.07, 22.02], [3.96, 0.75, 22.96], [3.96, 7.04, 24.1], [1.31, 3.52, 24.67], [1.34, 10.03, 25.48], [1.32, 6.68, 26.6], [3.99, 1.29, 26.34], [3.95, 4.48, 27.71], [3.98, 8.72, 28.01], [3.07, 10.44, 57.04], [1.53, 1.18, 56.92], [4.61, 9.01, 56.93], [3.07, 7.77, 55.35], [0.42, 10.44, 55.32], [4.42, 1.04, 53.72], [1.72, 9.14, 53.72], [0.43, 7.76, 52.46], [3.07, 10.44, 52.45], [4.35, 9.07, 51.17], [1.79, 1.11, 51.17], [0.43, 10.44, 49.57], [3.07, 7.76, 49.58], [1.79, 9.07, 47.98], [4.35, 1.12, 47.98], [3.07, 10.44, 46.69], [0.43, 7.77, 46.7], [1.71, 1.05, 45.41], [4.43, 9.13, 45.42], [3.07, 7.77, 43.82], [0.43, 10.44, 43.82], [4.43, 1.05, 42.22], [1.71, 9.14, 42.22], [0.43, 7.77, 40.94], [3.07, 10.44, 40.95], [4.35, 9.07, 39.66], [1.79, 1.11, 39.66], [0.43, 10.44, 38.06], [3.07, 7.76, 38.06], [1.79, 9.07, 36.47], [4.35, 1.12, 36.47], [3.05, 10.46, 35.18], [0.42, 7.77, 35.17], [1.75, 1.06, 33.87], [4.43, 9.18, 33.92], [3.1, 2.41, 32.2], [0.43, 10.45, 32.3], [4.58, 1.12, 30.63], [1.54, 8.98, 30.76], [3.23, 10.19, 30.22], [3.07, 5.1, 57.04], [1.53, 6.53, 56.92], [4.61, 3.66, 56.93], [3.07, 2.42, 55.35], [0.42, 5.09, 55.32], [4.42, 6.39, 53.72], [1.72, 3.8, 53.72], [0.43, 2.42, 52.46], [3.07, 5.09, 52.45], [4.35, 3.72, 51.17], [1.79, 6.46, 51.17], [0.43, 5.09, 49.57], [3.07, 2.42, 49.58], [1.79, 3.72, 47.98], [4.35, 6.46, 47.98], [3.07, 5.09, 46.69], [0.43, 2.42, 46.7], [1.71, 6.4, 45.41], [4.43, 3.79, 45.42], [3.07, 2.42, 43.82], [0.43, 5.09, 43.82], [4.43, 6.39, 42.22], [1.71, 3.79, 42.22], [0.43, 2.42, 40.94], [3.07, 5.09, 40.95], [4.35, 3.72, 39.66], [1.79, 6.46, 39.66], [0.43, 5.09, 38.06], [3.07, 2.42, 38.06], [1.79, 3.72, 36.47], [4.35, 6.46, 36.47], [3.1, 5.06, 35.19], [0.45, 2.4, 35.17], [1.74, 6.37, 33.96], [4.41, 3.75, 33.91], [3.06, 7.77, 32.34], [0.45, 5.07, 32.38], [4.61, 6.51, 30.83], [1.52, 3.69, 30.71], [3.16, 5.01, 30.31]], "relaxed_positions_A": [[1.31, 3.27, 6.96], [1.32, 9.8, 7.25], [1.32, 6.67, 8.79], [3.96, 1.34, 8.44], [3.97, 4.68, 9.61], [3.97, 8.88, 10.49], [1.32, 1.71, 11.06], [1.32, 6.1, 12.16], [1.32, 9.42, 13.1], [3.96, 4.07, 13.13], [3.96, 0.75, 14.06], [3.96, 7.14, 15.1], [1.32, 3.55, 15.57], [1.32, 9.95, 16.61], [1.32, 6.63, 17.54], [3.96, 1.28, 17.57], [3.96, 4.6, 18.51], [3.96, 8.9, 19.54], [1.32, 1.8, 20.02], [1.32, 6.1, 21.06], [1.32, 9.42, 21.99], [3.96, 4.07, 22.02], [3.96, 0.75, 22.96], [3.96, 7.11, 24.02], [1.31, 3.55, 24.56], [1.34, 10.04, 25.48], [1.32, 6.67, 26.58], [3.99, 1.23, 26.45], [3.95, 4.46, 27.64], [3.97, 8.66, 27.99], [3.08, 10.43, 57.0], [1.54, 1.17, 56.89], [4.61, 9.0, 56.89], [3.08, 7.76, 55.32], [0.43, 10.43, 55.28], [4.43, 1.03, 53.68], [1.73, 9.13, 53.68], [0.44, 7.75, 52.43], [3.08, 10.43, 52.42], [4.36, 9.06, 51.13], [1.8, 1.1, 51.13], [0.44, 10.43, 49.54], [3.08, 7.75, 49.54], [1.8, 9.06, 47.94], [4.36, 1.11, 47.94], [3.08, 10.43, 46.65], [0.44, 7.76, 46.67], [1.72, 1.04, 45.38], [4.44, 9.12, 45.38], [3.08, 7.76, 43.78], [0.44, 10.43, 43.78], [4.44, 1.04, 42.18], [1.72, 9.13, 42.18], [0.44, 7.76, 40.9], [3.08, 10.43, 40.91], [4.36, 9.06, 39.62], [1.8, 1.1, 39.62], [0.44, 10.43, 38.02], [3.08, 7.75, 38.03], [1.8, 9.06, 36.43], [4.36, 1.11, 36.43], [3.05, 10.46, 35.15], [0.43, 7.77, 35.14], [1.75, 1.06, 33.81], [4.43, 9.17, 33.89], [3.1, 2.41, 32.16], [0.42, 10.45, 32.27], [4.6, 1.14, 30.56], [1.53, 8.98, 30.72], [3.2, 10.24, 30.27], [3.08, 5.08, 57.0], [1.54, 6.52, 56.89], [4.61, 3.65, 56.89], [3.08, 2.41, 55.32], [0.43, 5.08, 55.28], [4.43, 6.38, 53.68], [1.73, 3.79, 53.68], [0.44, 2.41, 52.43], [3.08, 5.08, 52.42], [4.36, 3.71, 51.13], [1.8, 6.45, 51.13], [0.44, 5.08, 49.54], [3.08, 2.41, 49.54], [1.8, 3.71, 47.94], [4.36, 6.45, 47.94], [3.08, 5.08, 46.65], [0.44, 2.41, 46.67], [1.72, 6.38, 45.38], [4.44, 3.78, 45.38], [3.08, 2.41, 43.78], [0.44, 5.08, 43.78], [4.44, 6.38, 42.18], [1.72, 3.78, 42.18], [0.44, 2.41, 40.9], [3.08, 5.08, 40.91], [4.36, 3.71, 39.62], [1.8, 6.45, 39.62], [0.44, 5.08, 38.02], [3.08, 2.41, 38.03], [1.8, 3.71, 36.43], [4.36, 6.45, 36.43], [3.11, 5.06, 35.16], [0.46, 2.39, 35.15], [1.74, 6.37, 33.92], [4.41, 3.73, 33.87], [3.07, 7.77, 32.31], [0.45, 5.06, 32.35], [4.62, 6.51, 30.78], [1.52, 3.67, 30.66], [3.15, 5.01, 30.34]], "largest_force_eV_per_A": 0.018}, "notes_on_the_results": {"known_limit": "Our DFT code often warns that a k-mesh, which is shifted off Γ, lacks the crystal's symmetry. For 107 bulk crystals with that warning, the HSE06 gaps were within 0.1 eV of VASP's. Its effect on the slabs is untested. ", "warnings": ["Cu₂CdSnS₄'s bare levels, and so the dipole, are those of its partly filled plane, and may be far from a real surface's. So may the line-up, where the crystals hardly bond."]}, "run_times": ["structure search with the learned potential PET-MAD and D3 (110 atoms): 181 s on 16 vCPUs (AMD EPYC).", "r²SCAN+rVV10 potentials and edges of a bulk crystal in our DFT code, 2 runs (8 to 12 atoms): 5 to 6 s each on 16 vCPUs (AMD EPYC).", "HSE06 band edges of a bulk crystal in our DFT code, 2 runs (8 to 12 atoms): 10 to 20 s each on 16 vCPUs (AMD EPYC).", "r²SCAN+rVV10 relaxation of a slab in our DFT code, 5 runs (30 to 110 atoms): 30 to 444 s each on 16 vCPUs (AMD EPYC, Intel Xeon).", "r²SCAN+rVV10 single point of a slab in our DFT code, 5 runs (30 to 110 atoms): 14 to 200 s each on 16 vCPUs (AMD EPYC, Intel Xeon)."]}